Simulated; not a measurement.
{"material": "Pm-3m ZrIr₃(110) on Pna2₁ CdP₂(100)", "family": "metals on semiconductors and insulators", "design": {"substrate": "CdP2", "film": "ZrIr3", "fit": 1}, "method": "One abrupt interface between two stoichiometric slabs in vacuum, at 0 K, with the film strained to the substrate. Indices are on the axes of each space group's standard setting. Each crystal was relaxed beforehand in r²SCAN+rVV10 in VASP. The learned potential PET-MAD ranked its faces and endings, and with D3 chose the arrangement, and but for magnetic metals and some other magnets set the film's thinning and inner displacements and each slab's far face, which DFT holds as they are. r²SCAN+rVV10 in our DFT code (PAW, 480 eV, dipole correction) relaxed up to 6 Å on each side of the interface, and the same atoms of each slab alone, for up to three pairs of endings. The values are those of the pair with the highest work of separation less the cost of its two cuts, which is the potential's less what the bare slabs gain in DFT. Band edges are those of the unstrained bulk crystals in HSE06, plus any spin–orbit shift from r²SCAN in VASP, lined up by the atoms' potentials in each slab's middle, and followed to the interface along any field there.", "check_against_measurements": {"summary": "The barriers were compared with published measurements on 249 pairs, whatever face was measured and with a pair's two barriers related by its measured gap, and were 0.45 eV off for electrons and 0.53 for holes (root mean square), with the largest misses on wide gaps. Their differences between two substrates under one metal beat predicting none, though for electrons only narrowly without the gaps of over 5 eV, but those between two metals on one substrate didn't: they were 0.44 eV off against 0.38, though 70% of those measured at 0.2 eV or more had the right sign. The works were compared with those of 62 pairs, mostly from liquid drops on ceramics or glass and then raised by 28% (the median by which the solid metals' calculated surface energies exceed their liquids' measured surface tensions), and were 0.76 J/m² too high on average, most of all on nitrides, SiC and diamond, and their differences were worse than predicting none (1.04 against 0.54 J/m²). The dipole is unchecked. Where two metals' barriers were calculated to differ by 0.65 eV or more, the measured difference was typically a third of that, so a ranking of metals is the calculation's, and may not hold in real contacts. The 25 electron barriers that were calculated at 0.6 eV or less, with 1.5 eV or more for holes, were 0.5 eV too low on average. About a fifth of the library was added after this comparison: most of its magnets, ordered alloys and semimetals, every crystal of over 24 atoms, and those with Pr, Nd or a noble gas. Eleven electron barriers with those metals, seven of them Cr's, were then 0.77 eV off, or 0.43 without Cr on BN, which was 2.2 eV too low. Three more were stopped unfinished.", "properties": {"electron barrier": {"bar": "missed, with an error in a change of substrate of 0.63 eV, against a bar of 0.40 and 1.31 for predicting no change", "least_change_taken_as_resolved": "0.65 eV"}, "hole barrier": {"bar": "missed, with an error in a change of substrate of 0.80 eV, against a bar of 0.40 and 1.71 for predicting no change", "least_change_taken_as_resolved": "0.8 eV"}}, "failed": {"a barrier's change between two metals on one substrate": "an error of 0.44 eV, against a bar of 0.40 and 0.38 for predicting no change", "work of separation": "an error in a change of 1.04 J/m², against a bar of 0.45 and 0.54 for predicting no change"}}, "known_limit": "Against measurements of liquid metals on crystals with a gap, this method's works of separation did worse than predicting no change. They are those of ideal, clean faces, and can be many times the measured ones, above all on diamond, SiC and nitrides.", "warnings": ["Nothing tests how far the two crystals would react in time, or whether this interface could be grown. Other faces, endings or oxygen contents can give very different values."], "caution": "Some of these results are doubtful; see the notes after them.", "substrate": {"formula": "CdP2", "space_group": "Pna2_1", "lattice_lengths_A": [9.919, 5.402, 5.17], "face": "(100)", "cells_in_the_ending": 1, "outer_planes_before_relaxing": "Cd, P at 0.3 Å, P₂ at 1.5 Å, P at 2.7 Å", "on_the_relaxed_bare_face": "each element's outermost atom lies at a depth of 0.0 Å for P and 0.3 Å for Cd", "hse06_gap_eV": 2.12, "r2scan_rvv10_gap_without_spin_orbit_coupling_eV": 1.6, "spin_orbit_coupling_included": true, "bare_ionisation_energy_eV": 5.06, "bare_electron_affinity_eV": 2.94}, "film": {"formula": "ZrIr3", "space_group": "Pm-3m", "lattice_lengths_A": [3.943, 3.943, 3.943], "face": "(110)", "cells_in_the_ending": 1, "outer_planes_before_relaxing": "Ir₂, ZrIr at 1.4 Å, Ir₂ at 2.8 Å", "on_the_relaxed_bare_face": "each element's outermost atom lies at a depth of 0.0 Å for Ir and 1.3 Å for Zr", "note": "The lattice lengths are the unstrained crystal's, and the bare levels the strained film's.", "bare_work_function_eV": 4.81}, "fit": "4 cells of ZrIr₃(110) on 3 of CdP₂(100), with [1-10] along [010], in 83.8 Å² and 152 atoms; the film is strained by −1.7% and −3.1% in the plane and +1.4% along its normal", "values": {"electron_barrier_eV": 0.93, "hole_barrier_eV": 1.19, "work_of_separation_J_per_m2": 2.87, "shortest_distance_across_A": 2.23, "interface_dipole_eV": 0.94}, "standard_errors": {}, "definitions": {"electron_barrier_eV": "The substrate's conduction edge less the Fermi level.", "hole_barrier_eV": "The Fermi level less the substrate's valence edge.", "work_of_separation_J_per_m2": "The energy to part the interface into two relaxed slabs, with the film still strained.", "shortest_distance_across_A": "The shortest distance between an atom of the substrate and one of the film.", "interface_dipole_eV": "How far joining raises the film's levels against the substrate's, from where a common vacuum level puts them."}, "search": ["the learned potential PET-MAD, with D3's dispersion, relaxed 32 placings of 2 pairs of endings, and has a work of separation of 2.99 J/m² for this one", "CdP₂ ends, before relaxing and in one cell of its face, in Cd, P at 0.3 Å, P₂ at 1.5 Å, P at 2.7 Å", "ZrIr₃ ends, before relaxing and in one cell of its face, in Ir₂, ZrIr at 1.4 Å, Ir₂ at 2.8 Å"], "other_endings": ["in the same DFT with ZrIr₃ ending in ZrIr, Ir₂ at 1.4 Å, ZrIr at 2.8 Å, which ranks 0.83 J/m² behind: electron barrier 1.07 eV, hole barrier 1.05 eV, dipole −0.09 eV and work of separation 2.05 J/m², with a bare work function of 3.92 eV for ZrIr₃ and Ir–P nearest across (its joined cell's furthest atom, of Cd, moved 1.21 Å; less sure, for a rearranged joined cell and the start of a reaction or of mixing)"], "bonding": "shortest distance across 2.23 Å (Ir–P, the film's atom first); contacts within 1.17 times their covalent radii and 0.7 Å of both atoms' shortest: Ir–P 11.9 per nm² at 2.23–2.56 Å, Ir–Cd 17.9 per nm² at 2.65–2.94 Å, Zr–P 1.2 per nm² at 2.78 Å", "structure": {"cell_A": [[0.0, 5.402, 0.0], [-15.51, 0.0, 0.0], [0.0, 0.0, 44.8]], "symbols": "Cd P P P P Cd Cd P P P P Cd Cd P P P P Cd Cd P P P P Cd Cd P P P P Cd Cd P P P P Cd Cd P P P P Cd Cd P P P P Cd Cd P P P P Cd Cd P P P P Cd Cd P P P P Cd Cd P P P P Cd Zr Ir Ir Ir Zr Ir Ir Ir Zr Ir Ir Ir Zr Ir Ir Ir Zr Ir Ir Ir Zr Ir Ir Ir Zr Ir Ir Ir Zr Ir Ir Ir Zr Ir Ir Ir Zr Ir Ir Ir Zr Ir Ir Ir Zr Ir Ir Ir Zr Ir Ir Ir Zr Ir Ir Ir Zr Ir Ir Ir Zr Ir Ir Ir Zr Ir Ir Ir Zr Ir Ir Ir Zr Ir Ir Ir Zr Ir Ir Ir", "substrate_atoms": 72, "positions_from_the_learned_potential_A": [[-7.55, 0.64, 6.82], [-5.82, 2.5, 6.53], [-6.93, 3.84, 7.82], [-9.63, 1.5, 7.97], [-8.55, 3.02, 9.08], [-10.33, 4.85, 9.42], [-7.75, 2.16, 11.31], [-5.96, 0.32, 11.65], [-6.98, 4.18, 12.77], [-9.57, 1.23, 12.9], [-8.55, 5.08, 14.02], [-10.34, 3.24, 14.36], [-7.75, 0.54, 16.27], [-5.96, 2.38, 16.61], [-6.98, 3.93, 17.73], [-9.57, 1.48, 17.86], [-8.55, 3.02, 18.98], [-10.34, 4.86, 19.32], [-7.81, 2.22, 21.47], [-6.14, 0.11, 21.65], [-6.99, 4.09, 23.13], [-9.63, 1.38, 23.19], [-8.38, 5.38, 24.42], [-12.03, 2.76, 24.22], [-2.38, 0.64, 6.82], [-0.65, 2.5, 6.53], [-1.76, 3.84, 7.82], [-4.46, 1.5, 7.97], [-3.38, 3.02, 9.08], [-5.16, 4.85, 9.42], [-2.58, 2.16, 11.31], [-0.79, 0.32, 11.65], [-1.81, 4.18, 12.77], [-4.4, 1.23, 12.9], [-3.38, 5.08, 14.02], [-5.17, 3.24, 14.36], [-2.58, 0.54, 16.27], [-0.79, 2.38, 16.61], [-1.81, 3.93, 17.73], [-4.4, 1.48, 17.86], [-3.38, 3.02, 18.98], [-5.17, 4.86, 19.32], [-2.71, 2.2, 21.2], [-0.87, 0.45, 21.32], [-1.81, 4.3, 22.45], [-4.46, 1.04, 22.65], [-3.01, 5.37, 23.92], [-4.62, 2.9, 24.18], [-12.72, 0.64, 6.82], [-10.99, 2.5, 6.53], [-12.1, 3.84, 7.82], [-14.8, 1.5, 7.97], [-13.72, 3.02, 9.08], [-15.5, 4.85, 9.42], [-12.92, 2.16, 11.31], [-11.13, 0.32, 11.65], [-12.15, 4.18, 12.77], [-14.74, 1.23, 12.9], [-13.72, 5.08, 14.02], [-15.51, 3.24, 14.36], [-12.92, 0.54, 16.27], [-11.13, 2.38, 16.61], [-12.15, 3.93, 17.73], [-14.74, 1.48, 17.86], [-13.72, 3.02, 18.98], [-15.51, 4.86, 19.32], [-12.82, 2.19, 21.16], [-10.97, 0.45, 21.66], [-12.4, 4.47, 22.48], [-14.86, 1.37, 22.56], [-13.83, 5.39, 23.88], [-0.57, 2.89, 24.14], [-12.22, 0.03, 38.27], [-12.22, 2.73, 38.17], [-14.16, 1.38, 36.94], [-14.16, 4.09, 36.94], [-12.22, 2.73, 35.46], [-12.22, 0.03, 35.53], [-14.16, 4.09, 34.07], [-14.16, 1.38, 34.06], [-12.22, 0.03, 32.66], [-12.22, 2.74, 32.66], [-14.16, 1.38, 31.25], [-14.16, 4.09, 31.25], [-12.24, 2.74, 29.85], [-12.22, 0.04, 29.82], [-14.12, 4.1, 28.42], [-14.12, 1.38, 28.41], [-12.08, 0.06, 26.9], [-12.15, 2.77, 27.03], [-14.06, 1.45, 25.63], [-14.14, 4.08, 25.66], [-0.58, 0.03, 38.27], [-0.59, 2.73, 38.17], [-2.52, 1.38, 36.94], [-2.52, 4.09, 36.94], [-0.59, 2.73, 35.46], [-0.59, 0.03, 35.53], [-2.52, 4.09, 34.07], [-2.52, 1.38, 34.06], [-0.59, 0.03, 32.66], [-0.59, 2.74, 32.66], [-2.52, 1.38, 31.25], [-2.52, 4.09, 31.25], [-0.59, 2.74, 29.8], [-0.59, 0.03, 29.8], [-2.56, 4.1, 28.42], [-2.56, 1.37, 28.4], [-0.59, 0.04, 27.0], [-0.58, 2.73, 27.02], [-2.52, 1.38, 25.61], [-2.61, 4.0, 25.68], [-4.46, 0.03, 38.27], [-4.46, 2.73, 38.17], [-6.4, 1.38, 36.94], [-6.4, 4.09, 36.94], [-4.46, 2.73, 35.46], [-4.46, 0.03, 35.53], [-6.4, 4.09, 34.07], [-6.4, 1.38, 34.06], [-4.46, 0.03, 32.66], [-4.46, 2.74, 32.66], [-6.4, 1.38, 31.25], [-6.4, 4.09, 31.25], [-4.44, 2.73, 29.85], [-4.45, 0.03, 29.81], [-6.39, 4.07, 28.46], [-6.39, 1.39, 28.49], [-4.61, 0.03, 26.88], [-4.55, 2.7, 27.02], [-6.72, 1.33, 25.54], [-6.61, 4.0, 25.55], [-8.34, 0.03, 38.27], [-8.34, 2.73, 38.17], [-10.28, 1.38, 36.94], [-10.28, 4.09, 36.94], [-8.34, 2.73, 35.46], [-8.34, 0.03, 35.53], [-10.28, 4.09, 34.07], [-10.28, 1.38, 34.06], [-8.34, 0.03, 32.66], [-8.34, 2.74, 32.66], [-10.28, 1.38, 31.25], [-10.28, 4.09, 31.25], [-8.34, 2.74, 29.87], [-8.34, 0.03, 29.9], [-10.29, 4.08, 28.48], [-10.29, 1.4, 28.47], [-8.33, 0.04, 27.21], [-8.33, 2.74, 27.12], [-10.08, 1.49, 25.55], [-9.99, 4.14, 25.6]], "relaxed_positions_A": [[-7.55, 0.64, 6.82], [-5.82, 2.5, 6.53], [-6.93, 3.84, 7.82], [-9.63, 1.5, 7.97], [-8.55, 3.02, 9.08], [-10.33, 4.85, 9.42], [-7.75, 2.16, 11.31], [-5.96, 0.32, 11.65], [-6.98, 4.18, 12.77], [-9.57, 1.23, 12.9], [-8.55, 5.08, 14.02], [-10.34, 3.24, 14.36], [-7.75, 0.54, 16.27], [-5.96, 2.38, 16.61], [-6.98, 3.93, 17.73], [-9.57, 1.48, 17.86], [-8.55, 3.02, 18.98], [-10.34, 4.86, 19.32], [-7.82, 2.19, 21.45], [-6.17, 0.05, 21.67], [-7.01, 4.04, 23.16], [-9.61, 1.4, 23.24], [-8.35, 5.38, 24.44], [-12.05, 2.72, 24.24], [-2.38, 0.64, 6.82], [-0.65, 2.5, 6.53], [-1.76, 3.84, 7.82], [-4.46, 1.5, 7.97], [-3.38, 3.02, 9.08], [-5.16, 4.85, 9.42], [-2.58, 2.16, 11.31], [-0.79, 0.32, 11.65], [-1.81, 4.18, 12.77], [-4.4, 1.23, 12.9], [-3.38, 5.08, 14.02], [-5.17, 3.24, 14.36], [-2.58, 0.54, 16.27], [-0.79, 2.38, 16.61], [-1.81, 3.93, 17.73], [-4.4, 1.48, 17.86], [-3.38, 3.02, 18.98], [-5.17, 4.86, 19.32], [-2.75, 2.19, 21.23], [-0.9, 0.43, 21.35], [-1.86, 4.3, 22.48], [-4.53, 1.05, 22.65], [-3.06, 5.38, 23.94], [-4.61, 2.92, 24.22], [-12.72, 0.64, 6.82], [-10.99, 2.5, 6.53], [-12.1, 3.84, 7.82], [-14.8, 1.5, 7.97], [-13.72, 3.02, 9.08], [-15.5, 4.85, 9.42], [-12.92, 2.16, 11.31], [-11.13, 0.32, 11.65], [-12.15, 4.18, 12.77], [-14.74, 1.23, 12.9], [-13.72, 5.08, 14.02], [-15.51, 3.24, 14.36], [-12.92, 0.54, 16.27], [-11.13, 2.38, 16.61], [-12.15, 3.93, 17.73], [-14.74, 1.48, 17.86], [-13.72, 3.02, 18.98], [-15.51, 4.86, 19.32], [-12.81, 2.15, 21.16], [-10.94, 0.44, 21.7], [-12.37, 4.45, 22.48], [-14.85, 1.35, 22.56], [-13.81, 5.37, 23.88], [-0.58, 2.86, 24.15], [-12.21, 0.04, 38.29], [-12.22, 2.73, 38.19], [-14.15, 1.38, 36.97], [-14.15, 4.09, 36.96], [-12.22, 2.74, 35.48], [-12.22, 0.03, 35.55], [-14.15, 4.1, 34.09], [-14.15, 1.38, 34.08], [-12.22, 0.04, 32.69], [-12.22, 2.74, 32.69], [-14.15, 1.39, 31.27], [-14.15, 4.09, 31.27], [-12.23, 2.75, 29.88], [-12.23, 0.04, 29.85], [-14.13, 4.1, 28.43], [-14.13, 1.39, 28.43], [-12.09, 0.05, 26.94], [-12.16, 2.77, 27.03], [-14.08, 1.43, 25.62], [-14.13, 4.07, 25.67], [-0.58, 0.04, 38.29], [-0.58, 2.73, 38.19], [-2.52, 1.38, 36.97], [-2.52, 4.09, 36.96], [-0.58, 2.74, 35.48], [-0.58, 0.03, 35.55], [-2.52, 4.1, 34.09], [-2.52, 1.38, 34.08], [-0.58, 0.04, 32.69], [-0.58, 2.74, 32.69], [-2.52, 1.39, 31.27], [-2.52, 4.09, 31.27], [-0.58, 2.74, 29.84], [-0.58, 0.04, 29.83], [-2.54, 4.1, 28.44], [-2.55, 1.38, 28.42], [-0.58, 0.04, 27.03], [-0.58, 2.74, 27.01], [-2.54, 1.4, 25.61], [-2.58, 4.03, 25.7], [-4.46, 0.04, 38.29], [-4.46, 2.73, 38.19], [-6.4, 1.38, 36.97], [-6.4, 4.09, 36.96], [-4.46, 2.74, 35.48], [-4.46, 0.03, 35.55], [-6.4, 4.1, 34.09], [-6.4, 1.38, 34.08], [-4.46, 0.04, 32.69], [-4.46, 2.74, 32.69], [-6.4, 1.39, 31.27], [-6.4, 4.09, 31.27], [-4.45, 2.73, 29.88], [-4.45, 0.03, 29.84], [-6.38, 4.09, 28.46], [-6.38, 1.4, 28.48], [-4.6, 0.04, 26.93], [-4.52, 2.71, 27.03], [-6.73, 1.35, 25.51], [-6.61, 4.01, 25.58], [-8.34, 0.04, 38.29], [-8.34, 2.73, 38.19], [-10.28, 1.38, 36.97], [-10.28, 4.09, 36.96], [-8.34, 2.74, 35.48], [-8.34, 0.03, 35.55], [-10.28, 4.1, 34.09], [-10.28, 1.38, 34.08], [-8.34, 0.04, 32.69], [-8.34, 2.74, 32.69], [-10.28, 1.39, 31.27], [-10.28, 4.09, 31.27], [-8.34, 2.74, 29.87], [-8.34, 0.04, 29.92], [-10.29, 4.09, 28.48], [-10.3, 1.39, 28.47], [-8.34, 0.04, 27.22], [-8.33, 2.74, 27.12], [-10.09, 1.48, 25.58], [-9.98, 4.12, 25.57]], "largest_force_eV_per_A": 0.024}, "notes_on_the_results": {"warnings": ["The joined cell has rearranged, moving an atom of Cd in CdP₂ by 1.8 Å, and another search could end elsewhere."]}, "run_times": ["structure search with the learned potential PET-MAD and D3 (152 atoms): 382 s on 16 vCPUs (AMD EPYC).", "r²SCAN+rVV10 potentials and edges of a bulk crystal in our DFT code (12 atoms): 7 s on 16 vCPUs (AMD EPYC).", "HSE06 band edges of a bulk crystal in our DFT code (12 atoms): 13 s on 16 vCPUs (AMD EPYC).", "r²SCAN+rVV10 relaxation of a slab in our DFT code, 5 runs (72 to 152 atoms): 104 to 758 s each on 16 vCPUs (AMD EPYC).", "r²SCAN+rVV10 single point of a slab in our DFT code, 5 runs (72 to 152 atoms): 59 to 317 s each on 16 vCPUs (AMD EPYC, Intel Xeon)."]}